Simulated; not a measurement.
{"material": "Fd-3m PrMg₂(100) on P-4m2 Si₃Ge(110) [diamond structure (100)]", "family": "metals on semiconductors and insulators", "design": {"substrate": "Si3Ge", "film": "PrMg2", "fit": 1}, "method": "One abrupt interface between two stoichiometric slabs in vacuum, at 0 K, with the film strained to the substrate. Indices are on the axes of each space group's standard setting. Each crystal was relaxed beforehand in r²SCAN+rVV10 in VASP. The learned potential PET-MAD ranked its faces and endings, and with D3 chose the arrangement, and but for magnetic metals and some other magnets set the film's thinning and inner displacements and each slab's far face, which DFT holds as they are. r²SCAN+rVV10 in our DFT code (PAW, 480 eV, dipole correction) relaxed up to 6 Å on each side of the interface, and the same atoms of each slab alone, for up to three pairs of endings. The values are those of the pair with the highest work of separation less the cost of its two cuts, which is the potential's less what the bare slabs gain in DFT. Band edges are those of the unstrained bulk crystals in HSE06, plus any spin–orbit shift from r²SCAN in VASP, lined up by the atoms' potentials in each slab's middle, and followed to the interface along any field there.", "check_against_measurements": {"summary": "The barriers were compared with published measurements on 249 pairs, whatever face was measured and with a pair's two barriers related by its measured gap, and were 0.45 eV off for electrons and 0.53 for holes (root mean square), with the largest misses on wide gaps. Their differences between two substrates under one metal beat predicting none, though for electrons only narrowly without the gaps of over 5 eV, but those between two metals on one substrate didn't: they were 0.44 eV off against 0.38, though 70% of those measured at 0.2 eV or more had the right sign. The works were compared with those of 62 pairs, mostly from liquid drops on ceramics or glass and then raised by 28% (the median by which the solid metals' calculated surface energies exceed their liquids' measured surface tensions), and were 0.76 J/m² too high on average, most of all on nitrides, SiC and diamond, and their differences were worse than predicting none (1.04 against 0.54 J/m²). The dipole is unchecked. Where two metals' barriers were calculated to differ by 0.65 eV or more, the measured difference was typically a third of that, so a ranking of metals is the calculation's, and may not hold in real contacts. The 25 electron barriers that were calculated at 0.6 eV or less, with 1.5 eV or more for holes, were 0.5 eV too low on average. About a fifth of the library was added after this comparison: most of its magnets, ordered alloys and semimetals, every crystal of over 24 atoms, and those with Pr, Nd or a noble gas. Eleven electron barriers with those metals, seven of them Cr's, were then 0.77 eV off, or 0.43 without Cr on BN, which was 2.2 eV too low. Three more were stopped unfinished.", "properties": {"electron barrier": {"bar": "missed, with an error in a change of substrate of 0.63 eV, against a bar of 0.40 and 1.31 for predicting no change", "least_change_taken_as_resolved": "0.65 eV"}, "hole barrier": {"bar": "missed, with an error in a change of substrate of 0.80 eV, against a bar of 0.40 and 1.71 for predicting no change", "least_change_taken_as_resolved": "0.8 eV"}}, "failed": {"a barrier's change between two metals on one substrate": "an error of 0.44 eV, against a bar of 0.40 and 0.38 for predicting no change", "work of separation": "an error in a change of 1.04 J/m², against a bar of 0.45 and 0.54 for predicting no change"}}, "known_limit": "Against measurements of liquid metals on crystals with a gap, this method's works of separation did worse than predicting no change. They are those of ideal, clean faces, and can be many times the measured ones, above all on diamond, SiC and nitrides.", "warnings": ["Under this face, Si₃Ge's ordered cell has planes with unlike shares of Si and Ge, where a random alloy's are alike. So its bare levels and the values belong to this ordering and ending, and needn't be the alloy's.", "The 4f electrons of Pr are held in the core, as for a trivalent atom, by pslibrary's PAW files with an added f projector that was set by agreement with VASP.", "Si₃Ge is a small ordered cell, which stands for a crystal whose mixed atoms are usually disordered. Its gap and band edges may differ from a random one's by a few tenths of an eV.", "Nothing tests how far the two crystals would react in time, or whether this interface could be grown. Other faces, endings or oxygen contents can give very different values."], "caution": "Some of these results are doubtful; see the notes after them.", "substrate": {"formula": "Si3Ge", "space_group": "P-4m2", "lattice_lengths_A": [3.868, 3.868, 5.496], "face": "(110)", "cells_in_the_ending": 1, "outer_planes_before_relaxing": "Si, SiGe at 1.4 Å, Si₂ at 2.7 Å (the cut goes through a plane of Si₂, and leaves it partly filled, with Si)", "on_the_relaxed_bare_face": "each element's outermost atom lies at a depth of 0.0 Å for Si and 0.9 Å for Ge", "hse06_gap_eV": 0.82, "r2scan_rvv10_gap_without_spin_orbit_coupling_eV": 0.47, "spin_orbit_coupling_included": true, "bare_ionisation_energy_eV": 5.08, "bare_electron_affinity_eV": 4.25}, "film": {"formula": "PrMg2", "space_group": "Fd-3m", "lattice_lengths_A": [8.689, 8.689, 8.689], "face": "(100)", "cells_in_the_ending": 1, "outer_planes_before_relaxing": "Pr, Mg₂ at 1.1 Å, Pr at 2.2 Å", "on_the_relaxed_bare_face": "each element's outermost atom lies at a depth of 0.0 Å for Pr and 0.7 Å for Mg", "note": "The lattice lengths are the unstrained crystal's, and the bare levels the strained film's.", "bare_work_function_eV": 3.04}, "fit": "4 cells of PrMg₂(100) on 5 of Si₃Ge(110), with [01-1] along [2-21], in 150.3 Å² and 272 atoms; the film is strained by +0.0% and −0.5% in the plane and +0.3% along its normal", "values": {"electron_barrier_eV": 0.42, "hole_barrier_eV": 0.41, "work_of_separation_J_per_m2": 2.34, "shortest_distance_across_A": 2.57, "interface_dipole_eV": -1.63}, "standard_errors": {"work_of_separation_J_per_m2": 0.05, "electron_barrier_eV": 0.03, "hole_barrier_eV": 0.03, "interface_dipole_eV": 0.25}, "definitions": {"electron_barrier_eV": "The substrate's conduction edge less the Fermi level.", "hole_barrier_eV": "The Fermi level less the substrate's valence edge.", "work_of_separation_J_per_m2": "The energy to part the interface into two relaxed slabs, with the film still strained.", "shortest_distance_across_A": "The shortest distance between an atom of the substrate and one of the film.", "interface_dipole_eV": "How far joining raises the film's levels against the substrate's, from where a common vacuum level puts them.", "standard_errors": "Rough allowances for tied endings, a field in a slab, charge in r²SCAN's bands or a semimetal's gap on the k-mesh. They aren't statistical, and leave out the method's own error."}, "search": ["the learned potential PET-MAD, with D3's dispersion, relaxed 32 placings of 3 pairs of endings, and has a work of separation of 2.47 J/m² for this one", "Si₃Ge ends, before relaxing and in one cell of its face, in Si, SiGe at 1.4 Å, Si₂ at 2.7 Å (the cut goes through a plane of Si₂, and leaves it partly filled, with Si)", "PrMg₂ ends, before relaxing and in one cell of its face, in Pr, Mg₂ at 1.1 Å, Pr at 2.2 Å", "Si₃Ge's indices are on its ordered cell's axes, and its (110) is the (100) face of its parent diamond structure", "the far face of Si₃Ge, away from the interface, is capped with hydrogen, which the count of atoms includes", "the potential has no spin, and was given La in place of Pr"], "other_endings": ["in the same DFT with PrMg₂ ending in Mg, Pr at 1.1 Å, Mg₂ at 2.2 Å (the cut goes through a plane of Mg₂, and leaves it partly filled, with Mg), which ranks 0.05 J/m² behind: electron barrier 0.37 eV, hole barrier 0.46 eV, dipole −1.33 eV and work of separation 2.43 J/m², with a bare work function of 3.29 eV for PrMg₂ and Mg–Si nearest across (its joined cell's furthest atom, of Mg, moved 4.38 Å; less sure, for a rearranged joined cell, a rearranged bare slab and the start of a reaction or of mixing)", "in the same DFT with PrMg₂ ending in Mg₂, Pr at 1.1 Å, Mg₂ at 2.2 Å, which ranks 0.09 J/m² behind: electron barrier 0.43 eV, hole barrier 0.39 eV, dipole −1.13 eV and work of separation 2.32 J/m², with a bare work function of 3.56 eV for PrMg₂ and Mg–Si nearest across (its joined cell's furthest atom, of Ge, moved 2.54 Å; less sure, for a rearranged joined cell, a rearranged bare slab and the start of a reaction or of mixing)", "another pair of endings ties with the first, in this ranking or in the potential's alone, so its values could have come first"], "bonding": "shortest distance across 2.57 Å (Mg–Si, the film's atom first); contacts within 1.17 times their covalent radii and 0.7 Å of both atoms' shortest: Mg–Si 7.3 per nm² at 2.57–2.93 Å, Pr–Ge 4.7 per nm² at 2.75–3.39 Å, Pr–Si 14.6 per nm² at 2.78–3.49 Å, Mg–Ge 2.0 per nm² at 2.83–2.89 Å", "structure": {"cell_A": [[-10.941, 5.496, 0.0], [-5.47, -10.992, 0.0], [0.0, 0.0, 51.2]], "symbols": "Si Ge Si Si Si Ge Si Si Si Ge Si Si Si Ge Si Si Si Ge Si Si Si Ge Si Si Si Ge Si Si Si Ge Si Si Si Ge Si Si H H H H Si Ge Si Si Si Ge Si Si Si Ge Si Si Si Ge Si Si Si Ge Si Si Si Ge Si Si Si Ge Si Si Si Ge Si Si Si Ge Si Si H H H H Si Ge Si Si Si Ge Si Si Si Ge Si Si Si Ge Si Si Si Ge Si Si Si Ge Si Si Si Ge Si Si Si Ge Si Si Si Ge Si Si H H H H Si Ge Si Si Si Ge Si Si Si Ge Si Si Si Ge Si Si Si Ge Si Si Si Ge Si Si Si Ge Si Si Si Ge Si Si Si Ge Si Si H H H H Si Ge Si Si Si Ge Si Si Si Ge Si Si Si Ge Si Si Si Ge Si Si Si Ge Si Si Si Ge Si Si Si Ge Si Si Si Ge Si Si H H H H Mg Mg Pr Mg Mg Pr Mg Mg Pr Mg Mg Pr Mg Mg Pr Mg Mg Pr Mg Mg Pr Mg Mg Pr Mg Mg Pr Mg Mg Pr Mg Mg Pr Mg Mg Pr Mg Mg Pr Mg Mg Pr Mg Mg Pr Mg Mg Pr Mg Mg Pr Mg Mg Pr Mg Mg Pr Mg Mg Pr Mg Mg Pr Mg Mg Pr Mg Mg Pr Mg Mg Pr", "substrate_atoms": 200, "positions_from_the_learned_potential_A": [[-6.9, -4.09, 7.59], [-11.01, -5.42, 8.95], [-8.16, -2.78, 9.01], [-9.59, -4.09, 10.33], [-6.82, -1.39, 10.33], [-8.21, -5.5, 11.69], [-10.93, -2.74, 11.71], [-6.84, -4.09, 13.06], [-9.57, -1.41, 13.07], [-10.94, -5.5, 14.44], [-8.21, -2.75, 14.44], [-9.57, -4.09, 15.8], [-6.84, -1.4, 15.8], [-8.21, -5.5, 17.17], [-10.94, -2.75, 17.17], [-6.84, -4.09, 18.54], [-9.57, -1.4, 18.54], [-10.94, -5.5, 19.91], [-8.21, -2.75, 19.91], [-9.57, -4.09, 21.27], [-6.84, -1.4, 21.27], [-8.21, -5.5, 22.64], [-10.94, -2.75, 22.64], [-6.84, -4.09, 24.01], [-9.57, -1.4, 24.01], [-10.94, -5.5, 25.38], [-8.21, -2.75, 25.38], [-9.55, -4.11, 26.78], [-6.87, -1.38, 26.73], [-8.12, -5.54, 28.12], [-10.89, -2.73, 28.15], [-6.84, -4.08, 29.56], [-9.55, -1.42, 29.6], [-10.69, -5.82, 30.5], [-8.15, -2.72, 31.01], [-6.39, -1.48, 32.06], [-7.76, -4.95, 6.73], [-6.04, -3.25, 6.72], [-10.17, -6.22, 7.97], [-8.98, -1.93, 8.11], [-6.9, 1.4, 7.59], [-11.01, 0.07, 8.95], [-8.16, 2.71, 9.01], [-9.59, 1.4, 10.33], [-12.29, -6.89, 10.33], [-8.21, -0.0, 11.69], [-10.93, 2.76, 11.71], [-6.84, 1.41, 13.06], [-9.57, 4.09, 13.07], [-10.94, 0.0, 14.44], [-8.21, 2.75, 14.44], [-9.57, 1.4, 15.8], [-12.31, -6.9, 15.8], [-8.21, -0.0, 17.17], [-10.94, 2.75, 17.17], [-6.84, 1.4, 18.54], [-9.57, 4.09, 18.54], [-10.94, 0.0, 19.91], [-8.21, 2.75, 19.91], [-9.57, 1.4, 21.27], [-12.31, -6.9, 21.27], [-8.21, -0.0, 22.64], [-10.94, 2.75, 22.64], [-6.84, 1.4, 24.01], [-9.57, 4.09, 24.01], [-10.94, 0.0, 25.38], [-8.21, 2.75, 25.38], [-9.59, 1.42, 26.79], [-12.32, -6.89, 26.69], [-8.22, -0.03, 28.17], [-11.02, 2.79, 28.11], [-6.92, 1.48, 29.52], [-9.7, 4.39, 29.21], [-10.83, 0.08, 31.02], [-8.47, 3.09, 30.57], [-12.3, -6.91, 31.83], [-7.76, 0.55, 6.73], [-6.04, 2.25, 6.72], [-10.17, -0.73, 7.97], [-8.98, 3.56, 8.11], [-12.37, 1.4, 7.59], [-5.54, -5.42, 8.95], [-2.69, -2.78, 9.01], [-4.12, -4.09, 10.33], [-1.34, -1.39, 10.33], [-2.74, -5.5, 11.69], [-5.46, -2.74, 11.71], [-12.31, 1.41, 13.06], [-4.1, -1.41, 13.07], [-5.47, -5.5, 14.44], [-2.74, -2.75, 14.44], [-4.1, -4.09, 15.8], [-1.37, -1.4, 15.8], [-2.74, -5.5, 17.17], [-5.47, -2.75, 17.17], [-12.31, 1.4, 18.54], [-4.1, -1.4, 18.54], [-5.47, -5.5, 19.91], [-2.74, -2.75, 19.91], [-4.1, -4.09, 21.27], [-1.37, -1.4, 21.27], [-2.74, -5.5, 22.64], [-5.47, -2.75, 22.64], [-12.31, 1.4, 24.01], [-4.1, -1.4, 24.01], [-5.47, -5.5, 25.38], [-2.74, -2.75, 25.38], [-4.1, -4.09, 26.79], [-1.41, -1.39, 26.73], [-13.57, -0.03, 28.09], [-5.56, -2.73, 28.12], [-12.3, 1.39, 29.57], [-4.28, -1.4, 29.6], [-5.01, -5.0, 30.85], [-3.25, -3.32, 30.78], [-10.55, 3.52, 32.34], [-13.23, 0.55, 6.73], [-11.51, 2.25, 6.72], [-4.7, -6.22, 7.97], [-3.51, -1.93, 8.11], [-6.9, -9.59, 7.59], [-5.54, 0.07, 8.95], [-8.16, -8.28, 9.01], [-4.12, 1.4, 10.33], [-6.82, -6.89, 10.33], [-2.74, -0.0, 11.69], [-10.93, -8.24, 11.71], [-6.84, -9.58, 13.06], [-9.57, -6.9, 13.07], [-5.47, 0.0, 14.44], [-8.21, -8.24, 14.44], [-4.1, 1.4, 15.8], [-6.84, -6.9, 15.8], [-2.74, 0.0, 17.17], [-5.47, 2.75, 17.17], [-6.84, -9.59, 18.54], [-9.57, -6.9, 18.54], [-5.47, 0.0, 19.91], [-8.21, -8.24, 19.91], [-4.1, 1.4, 21.27], [-6.84, -6.9, 21.27], [-2.74, 0.0, 22.64], [-5.47, 2.75, 22.64], [-6.84, -9.59, 24.01], [-9.57, -6.9, 24.01], [-5.47, 0.0, 25.38], [-8.21, -8.24, 25.38], [-4.09, 1.35, 26.73], [-6.79, -6.93, 26.75], [-2.77, -0.07, 28.2], [-5.57, 2.65, 27.96], [-6.86, -9.65, 29.63], [-9.47, -7.22, 29.17], [-5.22, 0.51, 31.07], [-8.62, -8.58, 30.89], [-8.6, -6.66, 32.32], [-2.29, 0.55, 6.73], [-6.04, -8.74, 6.72], [-4.7, -0.73, 7.97], [-8.98, -7.43, 8.11], [-12.37, -4.09, 7.59], [-5.54, -10.92, 8.95], [-13.64, -2.78, 9.01], [-15.06, -4.09, 10.33], [-12.29, -1.39, 10.33], [-13.68, -5.5, 11.69], [-5.46, -8.24, 11.71], [-12.31, -4.09, 13.06], [-4.1, -6.9, 13.07], [0.0, 0.0, 14.44], [-13.68, -2.75, 14.44], [-15.04, -4.09, 15.8], [-12.31, -1.4, 15.8], [-13.68, -5.5, 17.17], [-5.47, -8.24, 17.17], [-12.31, -4.09, 18.54], [-4.1, -6.9, 18.54], [0.0, 0.0, 19.91], [-13.68, -2.75, 19.91], [-15.04, -4.09, 21.27], [-12.31, -1.4, 21.27], [-13.68, -5.5, 22.64], [-5.47, -8.24, 22.64], [-12.31, -4.09, 24.01], [-4.1, -6.9, 24.01], [0.0, 0.0, 25.38], [-13.68, -2.75, 25.38], [-15.07, -4.02, 26.74], [-12.26, -1.45, 26.73], [-13.61, -5.38, 27.99], [-5.48, -8.23, 28.23], [-12.23, -4.11, 29.5], [-3.95, -6.91, 29.55], [-16.04, -5.26, 31.0], [-13.74, -3.01, 31.04], [-12.59, -1.24, 32.09], [-13.23, -4.95, 6.73], [-11.51, -3.25, 6.72], [-10.17, 4.77, 7.97], [-14.45, -1.93, 8.11], [-3.33, -2.77, 44.48], [-1.97, -0.04, 44.48], [-10.86, 2.71, 43.44], [-5.41, -3.46, 42.4], [-2.64, -4.85, 42.4], [-2.66, -1.4, 41.43], [-10.17, 4.09, 40.23], [-11.54, 1.35, 40.23], [-4.02, -4.15, 39.14], [-1.29, -2.09, 38.05], [-4.02, -0.72, 38.05], [-12.27, 0.02, 36.98], [-3.35, -2.8, 35.74], [-2.03, -0.02, 35.87], [-10.82, 2.81, 35.1], [-5.38, -3.65, 33.35], [-2.34, -4.37, 33.26], [-2.52, -0.81, 32.1], [-8.8, -0.03, 44.48], [-7.44, 2.71, 44.48], [-5.38, -0.03, 43.44], [-10.88, -0.71, 42.4], [-8.11, -2.1, 42.4], [-8.13, 1.35, 41.43], [-4.7, 1.34, 40.23], [-6.07, -1.4, 40.23], [-9.49, -1.4, 39.14], [-6.76, 0.66, 38.05], [-9.49, 2.03, 38.05], [-6.7, -2.83, 36.98], [-8.75, -0.08, 35.92], [-7.4, 2.69, 35.91], [-5.43, -0.22, 34.61], [-10.8, -0.53, 33.83], [-8.18, -2.29, 33.79], [-8.08, 1.19, 32.55], [-6.07, -8.27, 44.48], [-4.7, -5.53, 44.48], [-13.59, -2.78, 43.44], [-8.14, -8.95, 42.4], [-5.37, -10.34, 42.4], [-5.39, -6.9, 41.43], [-12.91, -1.4, 40.23], [-14.27, -4.15, 40.23], [-6.76, -9.65, 39.14], [-4.02, -7.59, 38.05], [-6.76, -6.21, 38.05], [-14.96, -5.49, 37.01], [-6.03, -8.28, 35.83], [-4.68, -5.49, 35.77], [-13.62, -2.56, 34.54], [-8.2, -8.93, 33.84], [-5.38, -10.48, 33.8], [-5.7, -7.71, 31.94], [-11.54, -5.52, 44.48], [-10.17, -2.79, 44.48], [-8.12, -5.53, 43.44], [-13.61, -6.21, 42.4], [-10.84, -7.59, 42.4], [-10.86, -4.15, 41.43], [-7.44, -4.15, 40.23], [-8.8, -6.9, 40.23], [-12.23, -6.9, 39.14], [-9.49, -4.84, 38.05], [-12.23, -3.46, 38.05], [-9.52, -8.29, 37.03], [-11.57, -5.49, 35.89], [-10.22, -2.75, 35.9], [-8.11, -5.61, 34.94], [-13.73, -6.19, 33.83], [-10.8, -7.63, 33.81], [-10.96, -3.94, 32.56]], "relaxed_positions_A": [[-6.9, -4.09, 7.59], [-11.01, -5.42, 8.95], [-8.16, -2.78, 9.01], [-9.59, -4.09, 10.33], [-6.82, -1.39, 10.33], [-8.21, -5.5, 11.69], [-10.93, -2.74, 11.71], [-6.84, -4.09, 13.06], [-9.57, -1.41, 13.07], [-10.94, -5.5, 14.44], [-8.21, -2.75, 14.44], [-9.57, -4.09, 15.8], [-6.84, -1.4, 15.8], [-8.21, -5.5, 17.17], [-10.94, -2.75, 17.17], [-6.84, -4.09, 18.54], [-9.57, -1.4, 18.54], [-10.94, -5.5, 19.91], [-8.21, -2.75, 19.91], [-9.57, -4.09, 21.27], [-6.84, -1.4, 21.27], [-8.21, -5.5, 22.64], [-10.94, -2.75, 22.64], [-6.84, -4.09, 24.01], [-9.57, -1.4, 24.01], [-10.94, -5.5, 25.38], [-8.21, -2.75, 25.38], [-9.56, -4.11, 26.78], [-6.86, -1.38, 26.74], [-8.13, -5.53, 28.11], [-10.9, -2.72, 28.16], [-6.86, -4.1, 29.57], [-9.56, -1.4, 29.6], [-10.71, -5.69, 30.47], [-8.15, -2.73, 31.02], [-6.42, -1.45, 32.09], [-7.76, -4.95, 6.73], [-6.04, -3.25, 6.72], [-10.17, -6.22, 7.97], [-8.98, -1.93, 8.11], [-6.9, 1.4, 7.59], [-11.01, 0.07, 8.95], [-8.16, 2.71, 9.01], [-9.59, 1.4, 10.33], [-12.29, -6.89, 10.33], [-8.21, -0.0, 11.69], [-10.93, 2.76, 11.71], [-6.84, 1.41, 13.06], [-9.57, 4.09, 13.07], [-10.94, 0.0, 14.44], [-8.21, 2.75, 14.44], [-9.57, 1.4, 15.8], [-12.31, -6.9, 15.8], [-8.21, 0.0, 17.17], [-10.94, 2.75, 17.17], [-6.84, 1.4, 18.54], [-9.57, 4.09, 18.54], [-10.94, 0.0, 19.91], [-8.21, 2.75, 19.91], [-9.57, 1.4, 21.27], [-12.31, -6.9, 21.27], [-8.21, 0.0, 22.64], [-10.94, 2.75, 22.64], [-6.84, 1.4, 24.01], [-9.57, 4.09, 24.01], [-10.94, 0.0, 25.38], [-8.21, 2.75, 25.38], [-9.58, 1.42, 26.79], [-12.33, -6.88, 26.69], [-8.21, -0.03, 28.17], [-11.01, 2.79, 28.12], [-6.9, 1.47, 29.51], [-9.7, 4.38, 29.27], [-10.74, 0.15, 31.05], [-8.39, 3.08, 30.58], [-12.25, -6.86, 31.85], [-7.76, 0.55, 6.73], [-6.04, 2.25, 6.72], [-10.17, -0.73, 7.97], [-8.98, 3.56, 8.11], [-12.37, 1.4, 7.59], [-5.54, -5.42, 8.95], [-2.69, -2.78, 9.01], [-4.12, -4.09, 10.33], [-1.34, -1.39, 10.33], [-2.74, -5.5, 11.69], [-5.46, -2.74, 11.71], [-12.31, 1.41, 13.06], [-4.1, -1.41, 13.07], [-5.47, -5.5, 14.44], [-2.74, -2.75, 14.44], [-4.1, -4.09, 15.8], [-1.37, -1.4, 15.8], [-2.74, -5.5, 17.17], [-5.47, -2.75, 17.17], [-12.31, 1.4, 18.54], [-4.1, -1.4, 18.54], [-5.47, -5.5, 19.91], [-2.74, -2.75, 19.91], [-4.1, -4.09, 21.27], [-1.37, -1.4, 21.27], [-2.74, -5.5, 22.64], [-5.47, -2.75, 22.64], [-12.31, 1.4, 24.01], [-4.1, -1.4, 24.01], [-5.47, -5.5, 25.38], [-2.74, -2.75, 25.38], [-4.09, -4.09, 26.8], [-1.4, -1.39, 26.73], [-13.57, -0.01, 28.12], [-5.55, -2.74, 28.14], [-12.25, 1.4, 29.58], [-4.24, -1.39, 29.59], [-5.01, -5.01, 30.84], [-3.26, -3.35, 30.75], [-10.48, 3.49, 32.37], [-13.23, 0.55, 6.73], [-11.51, 2.25, 6.72], [-4.7, -6.22, 7.97], [-3.51, -1.93, 8.11], [-6.9, -9.59, 7.59], [-5.54, 0.07, 8.95], [-8.16, -8.28, 9.01], [-4.12, 1.4, 10.33], [-6.82, -6.89, 10.33], [-2.74, -0.0, 11.69], [-10.93, -8.24, 11.71], [-6.84, -9.58, 13.06], [-9.57, -6.9, 13.07], [-5.47, 0.0, 14.44], [-8.21, -8.24, 14.44], [-4.1, 1.4, 15.8], [-6.84, -6.9, 15.8], [-2.74, 0.0, 17.17], [-5.47, 2.75, 17.17], [-6.84, -9.59, 18.54], [-9.57, -6.9, 18.54], [-5.47, 0.0, 19.91], [-8.21, -8.24, 19.91], [-4.1, 1.4, 21.27], [-6.84, -6.9, 21.27], [-2.74, 0.0, 22.64], [-5.47, 2.75, 22.64], [-6.84, -9.59, 24.01], [-9.57, -6.9, 24.01], [-5.47, 0.0, 25.38], [-8.21, -8.24, 25.38], [-4.1, 1.35, 26.73], [-6.8, -6.92, 26.74], [-2.77, -0.06, 28.18], [-5.57, 2.66, 27.97], [-6.86, -9.65, 29.61], [-9.5, -7.16, 29.2], [-5.16, 0.52, 31.06], [-8.63, -8.57, 30.88], [-8.61, -6.68, 32.35], [-2.29, 0.55, 6.73], [-6.04, -8.74, 6.72], [-4.7, -0.73, 7.97], [-8.98, -7.43, 8.11], [-12.37, -4.09, 7.59], [-5.54, -10.92, 8.95], [-13.64, -2.78, 9.01], [-15.06, -4.09, 10.33], [-12.29, -1.39, 10.33], [-13.68, -5.5, 11.69], [-5.46, -8.24, 11.71], [-12.31, -4.09, 13.06], [-4.1, -6.9, 13.07], [0.0, 0.0, 14.44], [-13.68, -2.75, 14.44], [-15.04, -4.09, 15.8], [-12.31, -1.4, 15.8], [-13.68, -5.5, 17.17], [-5.47, -8.24, 17.17], [-12.31, -4.09, 18.54], [-4.1, -6.9, 18.54], [0.0, 0.0, 19.91], [-13.68, -2.75, 19.91], [-15.04, -4.09, 21.27], [-12.31, -1.4, 21.27], [-13.68, -5.5, 22.64], [-5.47, -8.24, 22.64], [-12.31, -4.09, 24.01], [-4.1, -6.9, 24.01], [0.0, 0.0, 25.38], [-13.68, -2.75, 25.38], [-15.07, -4.04, 26.73], [-12.27, -1.43, 26.73], [-13.63, -5.39, 28.01], [-5.48, -8.23, 28.2], [-12.29, -4.08, 29.49], [-3.98, -6.9, 29.54], [-16.1, -5.26, 31.03], [-13.75, -2.93, 31.04], [-12.52, -1.23, 32.06], [-13.23, -4.95, 6.73], [-11.51, -3.25, 6.72], [-10.17, 4.77, 7.97], [-14.45, -1.93, 8.11], [-3.34, -2.8, 44.53], [-1.97, -0.06, 44.53], [-10.86, 2.69, 43.49], [-5.41, -3.48, 42.45], [-2.64, -4.87, 42.45], [-2.66, -1.42, 41.48], [-10.18, 4.07, 40.28], [-11.54, 1.32, 40.28], [-4.03, -4.17, 39.19], [-1.29, -2.11, 38.1], [-4.03, -0.74, 38.1], [-12.22, -0.04, 37.05], [-3.35, -2.81, 35.77], [-2.04, -0.07, 35.88], [-10.84, 2.76, 35.09], [-5.38, -3.64, 33.33], [-2.41, -4.44, 33.28], [-2.48, -0.95, 32.17], [-8.81, -0.05, 44.53], [-7.44, 2.69, 44.53], [-5.39, -0.06, 43.49], [-10.88, -0.73, 42.45], [-8.11, -2.12, 42.45], [-8.13, 1.32, 41.48], [-4.71, 1.32, 40.28], [-6.07, -1.43, 40.28], [-9.5, -1.43, 39.19], [-6.76, 0.63, 38.1], [-9.5, 2.01, 38.1], [-6.78, -2.84, 37.03], [-8.76, -0.07, 35.94], [-7.41, 2.67, 35.95], [-5.46, -0.29, 34.6], [-10.78, -0.54, 33.85], [-8.19, -2.3, 33.83], [-8.07, 1.24, 32.63], [-6.07, -8.29, 44.53], [-4.71, -5.56, 44.53], [-13.6, -2.81, 43.49], [-8.15, -8.98, 42.45], [-5.38, -10.37, 42.45], [-5.4, -6.92, 41.48], [-12.91, -1.43, 40.28], [-14.28, -4.17, 40.28], [-6.76, -9.67, 39.19], [-4.03, -7.61, 38.1], [-6.76, -6.24, 38.1], [-14.93, -5.48, 37.03], [-6.01, -8.27, 35.84], [-4.69, -5.5, 35.81], [-13.6, -2.49, 34.5], [-8.21, -8.98, 33.87], [-5.37, -10.48, 33.84], [-5.7, -7.71, 31.99], [-11.54, -5.55, 44.53], [-10.18, -2.81, 44.53], [-8.13, -5.55, 43.49], [-13.62, -6.23, 42.45], [-10.85, -7.62, 42.45], [-10.87, -4.17, 41.48], [-7.44, -4.18, 40.28], [-8.81, -6.92, 40.28], [-12.23, -6.92, 39.19], [-9.5, -4.86, 38.1], [-12.23, -3.49, 38.1], [-9.53, -8.33, 37.04], [-11.56, -5.51, 35.92], [-10.23, -2.78, 35.93], [-8.1, -5.63, 34.95], [-13.73, -6.21, 33.86], [-10.79, -7.66, 33.83], [-10.96, -4.01, 32.64]], "largest_force_eV_per_A": 0.034}, "notes_on_the_results": {"warnings": ["Si₃Ge's bare levels, and so the dipole, are those of its partly filled plane, and may be far from a real surface's. So may the line-up, where the crystals hardly bond.", "The joined cell has rearranged, moving an atom of Si in Si₃Ge by 1.9 Å, and another search could end elsewhere.", "Alone, the slab of Si₃Ge has rearranged, moving an atom of Si by 3.0 Å. Its bare levels are that slab's, and the work is measured against it."]}, "run_times": ["structure search with the learned potential PET-MAD and D3 (272 atoms): 827 s on 16 vCPUs (Intel Xeon).", "r²SCAN+rVV10 potentials and edges of a bulk crystal in our DFT code (4 atoms): 4 s on 16 vCPUs (AMD EPYC).", "HSE06 band edges of a bulk crystal in our DFT code (4 atoms): 7 s on 16 vCPUs (AMD EPYC).", "r²SCAN+rVV10 relaxation of a slab in our DFT code, 7 runs (72 to 272 atoms): 75 to 1,384 s each on 16 vCPUs (AMD EPYC, Intel Xeon).", "r²SCAN+rVV10 single point of a slab in our DFT code, 4 runs (200 to 272 atoms): 455 to 1,218 s each on 60 vCPUs (AMD EPYC, Intel Xeon).", "r²SCAN+rVV10 single point of a slab in our DFT code, 3 runs (72 atoms): 66 to 144 s each on 16 vCPUs (AMD EPYC)."]}